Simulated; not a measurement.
{"material": "Pm-3n Mo₃Si(110) on F-43m ZnSe(110)", "family": "metals on semiconductors and insulators", "design": {"substrate": "ZnSe", "film": "Mo3Si", "fit": 1}, "method": "One abrupt interface between two stoichiometric slabs in vacuum, at 0 K, with the film strained to the substrate. Indices are on the axes of each space group's standard setting. Each crystal was relaxed beforehand in r²SCAN+rVV10 in VASP. The learned potential PET-MAD ranked its faces and endings, and with D3 chose the arrangement, and but for magnetic metals and some other magnets set the film's thinning and inner displacements and each slab's far face, which DFT holds as they are. r²SCAN+rVV10 in our DFT code (PAW, 480 eV, dipole correction) relaxed up to 6 Å on each side of the interface, and the same atoms of each slab alone, for up to three pairs of endings. The values are those of the pair with the highest work of separation less the cost of its two cuts, which is the potential's less what the bare slabs gain in DFT. Band edges are those of the unstrained bulk crystals in HSE06, plus any spin–orbit shift from r²SCAN in VASP, lined up by the atoms' potentials in each slab's middle, and followed to the interface along any field there.", "check_against_measurements": {"summary": "The barriers were compared with published measurements on 249 pairs, whatever face was measured and with a pair's two barriers related by its measured gap, and were 0.45 eV off for electrons and 0.53 for holes (root mean square), with the largest misses on wide gaps. Their differences between two substrates under one metal beat predicting none, though for electrons only narrowly without the gaps of over 5 eV, but those between two metals on one substrate didn't: they were 0.44 eV off against 0.38, though 70% of those measured at 0.2 eV or more had the right sign. The works were compared with those of 62 pairs, mostly from liquid drops on ceramics or glass and then raised by 28% (the median by which the solid metals' calculated surface energies exceed their liquids' measured surface tensions), and were 0.76 J/m² too high on average, most of all on nitrides, SiC and diamond, and their differences were worse than predicting none (1.04 against 0.54 J/m²). The dipole is unchecked. Where two metals' barriers were calculated to differ by 0.65 eV or more, the measured difference was typically a third of that, so a ranking of metals is the calculation's, and may not hold in real contacts. The 25 electron barriers that were calculated at 0.6 eV or less, with 1.5 eV or more for holes, were 0.5 eV too low on average. About a fifth of the library was added after this comparison: most of its magnets, ordered alloys and semimetals, every crystal of over 24 atoms, and those with Pr, Nd or a noble gas. Eleven electron barriers with those metals, seven of them Cr's, were then 0.77 eV off, or 0.43 without Cr on BN, which was 2.2 eV too low. Three more were stopped unfinished.", "properties": {"electron barrier": {"bar": "missed, with an error in a change of substrate of 0.63 eV, against a bar of 0.40 and 1.31 for predicting no change", "least_change_taken_as_resolved": "0.65 eV"}, "hole barrier": {"bar": "missed, with an error in a change of substrate of 0.80 eV, against a bar of 0.40 and 1.71 for predicting no change", "least_change_taken_as_resolved": "0.8 eV"}}, "failed": {"a barrier's change between two metals on one substrate": "an error of 0.44 eV, against a bar of 0.40 and 0.38 for predicting no change", "work of separation": "an error in a change of 1.04 J/m², against a bar of 0.45 and 0.54 for predicting no change"}}, "known_limit": "Against measurements of liquid metals on crystals with a gap, this method's works of separation did worse than predicting no change. They are those of ideal, clean faces, and can be many times the measured ones, above all on diamond, SiC and nitrides. Our DFT code often warns that a k-mesh, which is shifted off Γ, lacks the crystal's symmetry. For 107 bulk crystals with that warning, the HSE06 gaps were within 0.1 eV of VASP's. Its effect on the slabs is untested.", "warnings": ["Nothing tests how far the two crystals would react in time, or whether this interface could be grown. Other faces, endings or oxygen contents can give very different values."], "caution": "Some of these results are doubtful; see the notes after them.", "substrate": {"formula": "ZnSe", "space_group": "F-43m", "lattice_lengths_A": [5.645, 5.645, 5.645], "face": "(110)", "cells_in_the_ending": 1, "outer_planes_before_relaxing": "ZnSe, ZnSe at 2.0 Å", "on_the_relaxed_bare_face": "each element's outermost atom lies at a depth of 0.0 Å for Se and 0.6 Å for Zn", "hse06_gap_eV": 2.34, "r2scan_rvv10_gap_without_spin_orbit_coupling_eV": 1.87, "spin_orbit_coupling_included": true, "bare_ionisation_energy_eV": 6.18, "bare_electron_affinity_eV": 3.83}, "film": {"formula": "Mo3Si", "space_group": "Pm-3n", "lattice_lengths_A": [4.884, 4.884, 4.884], "face": "(110)", "cells_in_the_ending": 1, "outer_planes_before_relaxing": "Mo₂, Mo₂ at 0.9 Å, Mo₂ at 1.7 Å, Si₂ at 2.6 Å", "on_the_relaxed_bare_face": "each element's outermost atom lies at a depth of 0.0 Å for Mo and 2.5 Å for Si", "note": "The lattice lengths are the unstrained crystal's, and the bare levels the strained film's.", "bare_work_function_eV": 3.89}, "fit": "2 cells of Mo₃Si(110) on 3 of ZnSe(110), with [1-10] along [1-1-2], in 67.6 Å² and 124 atoms; the film is strained by +0.1% and +0.1% in the plane and +0.1% along its normal", "values": {"electron_barrier_eV": 0.82, "hole_barrier_eV": 1.52, "work_of_separation_J_per_m2": 2.23, "shortest_distance_across_A": 2.52, "interface_dipole_eV": -0.76}, "standard_errors": {}, "definitions": {"electron_barrier_eV": "The substrate's conduction edge less the Fermi level.", "hole_barrier_eV": "The Fermi level less the substrate's valence edge.", "work_of_separation_J_per_m2": "The energy to part the interface into two relaxed slabs, with the film still strained.", "shortest_distance_across_A": "The shortest distance between an atom of the substrate and one of the film.", "interface_dipole_eV": "How far joining raises the film's levels against the substrate's, from where a common vacuum level puts them."}, "search": ["the learned potential PET-MAD, with D3's dispersion, relaxed 32 placings of 3 pairs of endings, and has a work of separation of 2.42 J/m² for this one", "ZnSe ends, before relaxing and in one cell of its face, in ZnSe, ZnSe at 2.0 Å", "Mo₃Si ends, before relaxing and in one cell of its face, in Mo₂, Mo₂ at 0.9 Å, Mo₂ at 1.7 Å, Si₂ at 2.6 Å"], "other_endings": ["in the same DFT with Mo₃Si ending in Si, Mo₂ at 0.9 Å, Mo₂ at 1.7 Å, Mo₂ at 2.6 Å (the cut goes through a plane of Si₂, and leaves it partly filled, with Si), which ranks 0.94 J/m² behind: electron barrier 0.88 eV, hole barrier 1.47 eV, dipole −0.09 eV and work of separation 1.28 J/m², with a bare work function of 4.62 eV for Mo₃Si and Si–Se nearest across (its joined cell's furthest atom, of Zn, moved 1.49 Å; less sure, for a rearranged joined cell and the start of a reaction or of mixing)", "in the same DFT with Mo₃Si ending in Si₂, Mo₂ at 0.9 Å, Mo₂ at 1.7 Å, Mo₂ at 2.6 Å, which ranks 1.50 J/m² behind: electron barrier 1.03 eV, hole barrier 1.31 eV, dipole −0.19 eV and work of separation 0.76 J/m², with a bare work function of 4.67 eV for Mo₃Si and Si–Zn nearest across (its joined cell's furthest atom, of Zn, moved 0.43 Å)"], "bonding": "shortest distance across 2.52 Å (Mo–Zn, the film's atom first); contacts within 1.17 times their covalent radii and 0.7 Å of both atoms' shortest: Mo–Zn 26.6 per nm² at 2.52–3.16 Å, Mo–Se 14.8 per nm² at 2.53–2.96 Å", "structure": {"cell_A": [[3.991, 5.645, 0.0], [-7.983, 5.645, 0.0], [0.0, 0.0, 46.08]], "symbols": "Zn Se Zn Se Zn Se Zn Se Zn Se Zn Se Zn Se Zn Se Zn Se Zn Se Zn Se Zn Se Zn Se Zn Se Zn Se Zn Se Zn Se Zn Se Zn Se Zn Se Zn Se Zn Se Zn Se Zn Se Zn Se Zn Se Zn Se Zn Se Zn Se Zn Se Si Si Mo Mo Mo Mo Mo Mo Si Si Mo Mo Mo Mo Mo Mo Si Si Mo Mo Mo Mo Mo Mo Si Si Mo Mo Mo Mo Mo Mo Si Si Mo Mo Mo Mo Mo Mo Si Si Mo Mo Mo Mo Mo Mo Si Si Mo Mo Mo Mo Mo Mo Si Si Mo Mo Mo Mo Mo Mo", "substrate_atoms": 60, "positions_from_the_learned_potential_A": [[-2.0, 8.88, 7.6], [-3.99, 4.36, 6.97], [-3.99, 5.63, 9.04], [-2.0, 7.05, 9.14], [-1.99, 8.48, 11.14], [-3.99, 9.9, 11.1], [-3.99, 5.64, 13.11], [-2.0, 7.06, 13.11], [-2.0, 8.47, 15.11], [-3.99, 9.88, 15.11], [-3.99, 5.64, 17.1], [-2.0, 7.06, 17.1], [-2.0, 8.47, 19.1], [-3.99, 9.88, 19.1], [-3.98, 5.59, 21.19], [-2.02, 7.06, 21.12], [-1.88, 8.48, 23.06], [-3.93, 9.77, 23.22], [-5.45, 5.68, 25.57], [-1.48, 7.22, 25.55], [1.99, 3.24, 7.6], [-3.99, 10.0, 6.97], [-3.99, 11.28, 9.04], [-5.99, 7.05, 9.14], [2.0, 2.83, 11.14], [0.0, 4.25, 11.1], [0.0, 0.0, 13.11], [-5.99, 7.06, 13.11], [2.0, 2.82, 15.11], [0.0, 4.23, 15.11], [0.0, 0.0, 17.1], [-5.99, 7.06, 17.1], [2.0, 2.82, 19.1], [0.0, 4.23, 19.1], [-3.98, 11.22, 21.16], [-5.99, 6.99, 21.05], [1.9, 3.11, 22.63], [-0.04, 4.45, 23.09], [2.65, 4.49, 25.63], [-6.25, 7.74, 24.9], [-2.0, 3.24, 7.6], [-0.0, 4.36, 6.97], [0.0, 5.63, 9.04], [2.0, 7.05, 9.14], [-1.99, 2.83, 11.14], [-3.99, 4.25, 11.1], [0.0, 5.64, 13.11], [-2.0, 1.41, 13.11], [-2.0, 2.82, 15.11], [-3.99, 4.23, 15.11], [0.0, 5.64, 17.1], [2.0, 7.06, 17.1], [-2.0, 2.82, 19.1], [-3.99, 4.23, 19.1], [-0.03, 5.68, 21.03], [2.01, 7.02, 21.0], [-1.93, 3.05, 22.73], [-3.95, 4.28, 23.37], [-1.43, 3.28, 25.63], [2.37, 6.79, 24.42], [-1.52, 7.23, 39.11], [-5.42, 5.94, 39.11], [-3.91, 8.09, 38.53], [-3.03, 5.09, 38.53], [-1.48, 9.41, 37.59], [-3.47, 10.82, 37.59], [-4.92, 6.66, 36.73], [-2.03, 6.52, 36.73], [-3.48, 4.47, 35.91], [-3.47, 8.72, 35.91], [-5.97, 5.18, 35.05], [-0.98, 8.0, 35.05], [-3.48, 6.59, 34.18], [-5.47, 8.0, 34.18], [-2.98, 9.41, 33.31], [-3.98, 3.77, 33.31], [-1.48, 7.3, 32.45], [-5.47, 5.89, 32.45], [-3.98, 7.99, 31.59], [-2.97, 5.19, 31.59], [-1.48, 9.41, 30.72], [-3.48, 10.82, 30.73], [-4.98, 6.58, 29.87], [-1.98, 6.6, 29.88], [-3.49, 4.46, 29.02], [-3.47, 8.72, 29.03], [-6.02, 5.12, 28.1], [-0.95, 8.05, 28.12], [-3.48, 6.58, 27.42], [-5.45, 7.99, 27.38], [-2.96, 9.18, 26.48], [-3.87, 3.88, 26.45], [2.47, 4.41, 39.11], [-1.43, 3.12, 39.11], [0.08, 5.27, 38.53], [0.96, 2.27, 38.53], [2.51, 6.59, 37.59], [0.52, 8.0, 37.59], [-0.93, 3.84, 36.73], [1.96, 3.7, 36.73], [0.51, 1.64, 35.91], [0.52, 5.9, 35.91], [-1.98, 2.36, 35.05], [3.01, 5.18, 35.05], [0.52, 3.77, 34.18], [-1.48, 5.18, 34.18], [1.01, 6.59, 33.31], [0.02, 0.95, 33.31], [2.51, 4.47, 32.45], [-1.48, 3.06, 32.45], [0.01, 5.17, 31.6], [1.02, 2.36, 31.6], [2.51, 6.59, 30.73], [0.52, 8.0, 30.73], [-0.98, 3.77, 29.88], [2.03, 3.77, 29.88], [0.52, 1.64, 29.02], [0.53, 5.91, 29.05], [-2.01, 2.32, 28.13], [3.04, 5.21, 28.14], [0.52, 3.8, 27.43], [-1.48, 5.2, 27.41], [0.91, 6.48, 26.47], [0.0, 1.15, 26.46]], "relaxed_positions_A": [[-2.0, 8.88, 7.6], [-3.99, 4.36, 6.97], [-3.99, 5.63, 9.04], [-2.0, 7.05, 9.14], [-1.99, 8.48, 11.14], [-3.99, 9.9, 11.1], [-3.99, 5.64, 13.11], [-2.0, 7.06, 13.11], [-2.0, 8.47, 15.11], [-3.99, 9.88, 15.11], [-3.99, 5.64, 17.1], [-2.0, 7.06, 17.1], [-2.0, 8.47, 19.1], [-3.99, 9.88, 19.1], [-3.99, 5.58, 21.19], [-2.02, 7.05, 21.09], [-1.89, 8.47, 23.03], [-3.92, 9.8, 23.23], [-5.36, 5.59, 25.53], [-1.51, 7.24, 25.55], [1.99, 3.24, 7.6], [-3.99, 10.0, 6.97], [-3.99, 11.28, 9.04], [-5.99, 7.05, 9.14], [2.0, 2.83, 11.14], [0.0, 4.25, 11.1], [0.0, 0.0, 13.11], [-5.99, 7.06, 13.11], [2.0, 2.82, 15.11], [0.0, 4.23, 15.11], [0.0, 0.0, 17.1], [-5.99, 7.06, 17.1], [2.0, 2.82, 19.1], [0.0, 4.23, 19.1], [-3.97, 11.21, 21.18], [-5.99, 7.0, 21.05], [1.92, 3.1, 22.69], [-0.04, 4.43, 23.1], [2.61, 4.46, 25.67], [-6.19, 7.62, 24.89], [-2.0, 3.24, 7.6], [-0.0, 4.36, 6.97], [0.0, 5.63, 9.04], [2.0, 7.05, 9.14], [-1.99, 2.83, 11.14], [-3.99, 4.25, 11.1], [0.0, 5.64, 13.11], [-2.0, 1.41, 13.11], [-2.0, 2.82, 15.11], [-3.99, 4.23, 15.11], [0.0, 5.64, 17.1], [2.0, 7.06, 17.1], [-2.0, 2.82, 19.1], [-3.99, 4.23, 19.1], [-0.03, 5.67, 21.05], [2.02, 7.0, 20.99], [-1.94, 3.02, 22.72], [-3.95, 4.27, 23.3], [-1.39, 3.38, 25.61], [2.32, 6.81, 24.46], [-1.52, 7.24, 39.18], [-5.42, 5.95, 39.18], [-3.91, 8.1, 38.6], [-3.04, 5.1, 38.6], [-1.48, 9.42, 37.66], [-3.47, 10.83, 37.65], [-4.92, 6.67, 36.8], [-2.03, 6.53, 36.8], [-3.48, 4.48, 35.97], [-3.47, 8.73, 35.98], [-5.97, 5.19, 35.11], [-0.98, 8.01, 35.12], [-3.48, 6.6, 34.25], [-5.47, 8.01, 34.25], [-2.98, 9.42, 33.38], [-3.98, 3.78, 33.38], [-1.48, 7.31, 32.52], [-5.47, 5.89, 32.52], [-3.98, 8.0, 31.65], [-2.98, 5.19, 31.65], [-1.49, 9.42, 30.79], [-3.48, 10.83, 30.79], [-4.99, 6.59, 29.94], [-1.99, 6.63, 29.94], [-3.5, 4.47, 29.07], [-3.48, 8.72, 29.06], [-6.02, 5.17, 28.15], [-0.94, 8.05, 28.18], [-3.5, 6.6, 27.46], [-5.48, 8.0, 27.4], [-2.95, 9.26, 26.53], [-3.86, 3.84, 26.55], [2.47, 4.42, 39.18], [-1.43, 3.13, 39.18], [0.08, 5.28, 38.6], [0.96, 2.28, 38.6], [2.51, 6.6, 37.66], [0.52, 8.01, 37.65], [-0.93, 3.85, 36.8], [1.96, 3.71, 36.8], [0.51, 1.65, 35.97], [0.52, 5.9, 35.98], [-1.98, 2.36, 35.11], [3.01, 5.19, 35.12], [0.51, 3.78, 34.25], [-1.48, 5.19, 34.25], [1.01, 6.6, 33.38], [0.01, 0.95, 33.38], [2.51, 4.48, 32.52], [-1.48, 3.07, 32.52], [0.01, 5.19, 31.66], [1.02, 2.36, 31.65], [2.52, 6.6, 30.8], [0.51, 8.01, 30.79], [-1.0, 3.76, 29.94], [2.05, 3.8, 29.94], [0.52, 1.65, 29.08], [0.53, 5.91, 29.12], [-2.0, 2.33, 28.17], [3.04, 5.23, 28.17], [0.49, 3.81, 27.52], [-1.49, 5.21, 27.47], [0.91, 6.51, 26.54], [-0.03, 1.19, 26.49]], "largest_force_eV_per_A": 0.076}, "notes_on_the_results": {"warnings": ["The joined cell has rearranged, moving an atom of Zn in ZnSe by 2.7 Å, and another search could end elsewhere.", "The crystals have begun to react or mix, and the values include that. These atoms have lost at least half of their shortest bonds to their own crystal, and are bonded to the other: 1 Se of ZnSe (from Zn to Mo)."]}, "run_times": ["structure search with the learned potential PET-MAD and D3 (124 atoms): 301 s on 16 vCPUs (AMD EPYC).", "r²SCAN+rVV10 potentials and edges of a bulk crystal in our DFT code (2 atoms): 5 s on 16 vCPUs (Intel Xeon).", "HSE06 band edges of a bulk crystal in our DFT code (2 atoms): 6 s on 16 vCPUs (AMD EPYC).", "r²SCAN+rVV10 relaxation of a slab in our DFT code, 7 runs (60 to 124 atoms): 19 to 428 s each on 16 vCPUs (AMD EPYC).", "r²SCAN+rVV10 single point of a slab in our DFT code, 3 runs (124 atoms): 228 to 286 s each on 60 vCPUs (AMD EPYC, Intel Xeon).", "r²SCAN+rVV10 single point of a slab in our DFT code, 4 runs (60 to 64 atoms): 55 to 187 s each on 16 vCPUs (AMD EPYC)."]}